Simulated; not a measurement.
{"formula": "InTaF6", "space_group": "P1", "property": "Pockels effect", "method": {"name": "r²SCAN perturbation theory for χ⁽²⁾, the Raman tensors, the Born charges and the vibrations at Γ, in a clamped cell at 0 K and at low optical frequency", "program": "The DFT code, with our own scripts for combining those by Veithen, Gonze and Ghosez's formula", "known_error": "The error of these figures isn't known, since our tests against measurement counted no such run."}, "notes": ["The values leave out spin–orbit coupling.", "The remaining notes are on the crystal's structure and ground state.", "The gap of a halide in r²SCAN is typically 25 to 35% too narrow, by our tests.", "With spin–orbit coupling a gap in r²SCAN is usually too narrow, so it needn't be nearer the real one than the gap without."], "caution": "Some of these results are doubtful; see the notes after them.", "structure": {"cell": {"a": 5.101, "b": 5.101, "c": 5.106, "alpha": 95.93, "beta": 95.88, "gamma": 95.68}, "sites": [["In", "1a", 0, 0, 0], ["Ta", "1a", 0.5097, 0.5145, 0.4759], ["F", "1a", 0.1985, 0.3135, 0.5531], ["F", "1a", 0.3128, 0.6034, 0.1644], ["F", "1a", 0.4264, 0.8262, 0.6745], ["F", "1a", 0.597, 0.2031, 0.2762], ["F", "1a", 0.7113, 0.4345, 0.787], ["F", "1a", 0.8211, 0.7119, 0.3859]], "relaxed_in": "r²SCAN", "starting_structure": "a guess, made by putting other elements into another crystal's structure, and relaxing or resizing it with learned potentials"}, "values": {"largest_r_pm_per_V": null, "largest_n3r_pm_per_V": null, "largest_n3r_over_the_permittivity_along_the_field_pm_per_V": null}, "ground_state": {"method": "r²SCAN", "program": "dft", "energy_above_hull_meV_per_atom": 0, "magnetic_order": "none"}, "notes_on_the_results": {"notes": ["This run failed a check, so its figures are only in these notes, as calculated, and aren't given as values. A polar vibration, at 6 cm⁻¹, is too near zero to tell whether the crystal would distort, since for such a vibration a real frequency under 20 cm⁻¹ can't be told from an imaginary one. That vibration's kinetic energy is 70% In, 17% F and 13% Ta. The polar vibrations' springs are so weak, above all that of the one at 6 cm⁻¹, that an error of 0.06 eV/Å² in the force constants could change the result by more than a quarter.", "The electrons' response keeps r²SCAN's own gap, which is about 4.4 eV on its k-mesh, though a mesh can miss the band edges. The cell is clamped, as above its acoustic resonances, so the part that a piezoelectric strain adds is left out.", "r in pm/V, with its electrons' and its ions' parts in brackets, and x along a and y in the plane of a and b: r₂₁ = +53.1 (−0.03, +53.1), r₁₁ = −50.5 (−0.01, −50.5), r₁₂ = +48.5 (−0.04, +48.5), r₂₂ = −44.0 (+0.13, −44.1), r₂₃ = −7.32 (+0.04, −7.36), r₆₂ = +6.08 (−0.04, +6.12), and the other independent entries are smaller.", "The largest coefficient for any polarisation of the light and direction of the field is 71.1 pm/V, for light polarised at θ = 85° from z and φ = −177° from x, and a field at θ = 88° from z and φ = −44° from x. The clamped permittivity along that field is 792.", "Of that coefficient, taken as positive, the electrons give −0.02 pm/V and the ions +71.1. The ions' largest part comes from the vibration at 6 cm⁻¹ (+70.9 pm/V, with its kinetic energy 70% on In, 17% on F and 13% on Ta). With the force constants stiffer by an assumed error of 0.06 eV/Å², the largest r would be about 9.44 pm/V. With them as much softer, it could change far more.", "The electrons' refractive index n at low frequency is 1.630 for light polarised at θ = 40° from z and φ = −129° from x; 1.632 at θ = 88° from z and φ = 139° from x; 1.660 at θ = 50° from z and φ = 48° from x (x lies along a, and z is normal to a and b). A field E changes the refractive index n by −n³rE/2.", "The product n³r reaches 312 pm/V, for about the same light and field as r.", "The ratio of n³r to the clamped permittivity along the field reaches 1.60 pm/V, for light polarised along b and a field at θ = 41° from z and φ = 57° from x. There n is 1.638, the clamped permittivity is 29.7, and r is 10.9 pm/V, of which the electrons give −0.09 pm/V and the ions +11.0. The ions' largest parts come from the vibrations at 6 cm⁻¹ (+8.42 pm/V, with its kinetic energy 70% on In, 17% on F and 13% on Ta) and 46 cm⁻¹ (+1.63 pm/V, with 70% on In, 20% on F and 11% on Ta). With the force constants stiffer by an assumed error of 0.06 eV/Å², the r in the largest n³r over the permittivity would be about 3.07 pm/V. With them as much softer, it could change far more."]}, "run_times": {"this_property": ["r²SCAN DFPT Raman tensors and χ⁽²⁾ with their ground state (8 atoms, 3×3×3 k-mesh, 4×4×4 k-mesh for the density and further k-points of its own for the field's response): 26 s on 16 vCPUs (AMD EPYC).", "r²SCAN DFPT Γ-point phonons, permittivity and Born charges with their ground state (8 atoms, 90 k-points, further k-points of its own for the field's response): 32 s on 16 vCPUs (Intel Xeon).", "Together these used 15 vCPU-minutes."]}}